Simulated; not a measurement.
{"property": "segregation of a dopant, solute or vacancy to a planar fault", "host": "GaSb", "host_structure": "zinc-blende", "fault": "coherent twin boundary on (1 1 1)", "guest": "interstitial Li, at a charge of +1", "series": ["Interstitials at the coherent twin boundary on (1 1 1) in zinc-blende GaSb"], "definition": "A segregation energy is that of the cell with the guest at a site, less that with it at the reference, 6.7 Å from the fault's middle. A negative one means that the fault binds the guest. The twin is a rotated one, which keeps the crystal's polarity. The cell has a uniform background of opposite charge, and no free carriers. The record is for this charge alone, which needn't be the stable one. The fault is polar: in r²SCAN an electron's potential energy steps by −0.009 eV across it, as the height rises towards the cation face. So a positive guest lies 0.009 eV higher anywhere above the fault, until free carriers screen the step. Its energies are shifted to count from the crystal on the other side, with the repeated cell's own field taken out. Every method takes r²SCAN's step, so they agree more than they otherwise would.", "method": "r²SCAN, with plane waves and PAW, in a fixed periodic cell of 240 sites, in which the faults lie 18 Å apart and the guest 15.0 Å from its images. The learned potential PET-MAD, which knows no charge, relaxed 25 starts, in the empty spheres and bonds near the fault and far from it. r²SCAN relaxed every atom from 18 starts, among them the potential's lowest forms, shaken and without symmetry. The plane waves faded out smoothly about a cutoff of 360 eV, with Gaussian smearing of 0.01 eV, and energies are taken to zero width. The k-mesh was 2×2×1, shifted off Γ. The DFT code's search for lower electronic states ran on each final structure, and included magnetic ones. HSE06 and PBEsol repeated the main sites as single points on r²SCAN's structures, at 300 and 300 eV. The structures were scaled by 0.997 for PBEsol, which brings the pure host to that functional's own volume. There is no spin–orbit coupling, and no vibration or temperature. Neighbours are listed out to 3.24 Å, or to 1.22 times the nearest one's distance if that is more.", "known_errors": "No segregation energy has been checked against a measurement. Wider or longer cells moved ten guests' energies by 0.003 eV (3%) on average, and at most by 0.019. A search with about three times the starts, and harder shakes, changed one of 32 cases drawn at random by over 0.01 eV: an interstitial H, by 0.08. None of those guests had a lone pair.", "segregation_energy_on_the_lowest_site_found_in_the_fault's_own_layers_eV": {"r2SCAN": -0.012, "HSE06": -0.01, "PBEsol": -0.012}, "agreement": "A method is within 0.01 of zero, so the sign is unsure. They span 0.002, or 18% of their mean size.", "sites": [{"height_ang": -0.24, "segregation_energy_eV": {"r2SCAN": 0.006}, "r2SCAN": {"neighbours_ang": "3 Ga at 2.807, 3 Sb at 2.994, 3 Sb at 3.197", "bader_charge_e": 0.89, "gap_on_a_mesh_that_misses_the_band_edges_eV": 1.01}}, {"height_ang": 3.11, "segregation_energy_eV": {"r2SCAN": -0.012, "HSE06": -0.01, "PBEsol": -0.012}, "r2SCAN": {"neighbours_ang": "4 Ga at 2.744, 6 Sb at 3.081", "bader_charge_e": 0.88, "gap_on_a_mesh_that_misses_the_band_edges_eV": 1.02}}, {"height_ang": -3.11, "segregation_energy_eV": {"r2SCAN": 0.088}, "r2SCAN": {"neighbours_ang": "4 Sb at 2.734, 3 Ga at 3.091, 3 Ga at 3.097", "bader_charge_e": 0.87, "gap_on_a_mesh_that_misses_the_band_edges_eV": 1.02}}, {"height_ang": -3.98, "segregation_energy_eV": {"r2SCAN": -0.011}, "r2SCAN": {"neighbours_ang": "4 Ga at 2.746, 3 Sb at 3.073, 3 Sb at 3.086", "bader_charge_e": 0.88, "gap_on_a_mesh_that_misses_the_band_edges_eV": 1.03}}, {"height_ang": 3.99, "segregation_energy_eV": {"r2SCAN": 0.101}, "r2SCAN": {"neighbours_ang": "4 Sb at 2.735, 3 Ga at 3.088, 3 Ga at 3.097", "bader_charge_e": 0.87, "gap_on_a_mesh_that_misses_the_band_edges_eV": 1.03}}, {"height_ang": 6.65, "role": "the reference", "stands_at_eV": 0.008, "r2SCAN": {"neighbours_ang": "4 Ga at 2.745, 3 Sb at 3.077, 3 Sb at 3.083", "bader_charge_e": 0.88, "gap_on_a_mesh_that_misses_the_band_edges_eV": 1.03}}, {"height_ang": -6.65, "segregation_energy_eV": {"r2SCAN": 0.106}, "r2SCAN": {"neighbours_ang": "4 Sb at 2.734, 3 Ga at 3.090, 3 Ga at 3.096", "bader_charge_e": 0.87, "gap_on_a_mesh_that_misses_the_band_edges_eV": 1.04}}, {"height_ang": -7.52, "segregation_energy_eV": {"r2SCAN": 0.001}, "r2SCAN": {"neighbours_ang": "4 Ga at 2.745, 3 Sb at 3.077, 3 Sb at 3.084", "bader_charge_e": 0.88, "gap_on_a_mesh_that_misses_the_band_edges_eV": 1.03}}], "clean_fault_r2SCAN": {"energy_mJ_per_m2": 21.5, "expansion_along_the_normal_ang": 0.014, "volume_for_each_site_ang3": 28.85}, "perfect_crystal_r2SCAN": {"space_group": "F-43m (216)", "unstrained_cell_to_which_the_indices_refer": {"a_ang": 6.132, "b_ang": 6.132, "c_ang": 6.132, "alpha": 90.0, "beta": 90.0, "gamma": 90.0}, "bulk_modulus_at_fixed_shape_and_sites_GPa": 54, "unstrained_gap_eV": 0.42}, "structures_r2SCAN": {"about": "The atoms are those nearest the guest, in Å from it, with z along the fault's normal.", "cell_ang": [[13.009, -7.511, 0.0], [0.0, 15.021, 0.0], [0.0, 0.0, 35.433]], "at_a_height_of_3.11_ang": ["Li 0.000 0.000 0.000", "Ga -2.241 -1.294 -0.912", "Ga 2.241 -1.294 -0.912", "Ga 0.000 2.588 -0.912", "Ga 0.001 0.001 2.745", "Sb -2.177 -1.257 1.776", "Sb 2.179 -1.257 1.776", "Sb 0.001 2.516 1.776", "Sb 2.177 1.257 -1.783", "Sb 0.001 -2.514 -1.783", "Sb -2.177 1.257 -1.783"], "at_the_reference": ["Li 0.000 0.000 0.000", "Ga 0.000 0.000 2.743", "Ga -2.240 -1.293 -0.920", "Ga 2.240 -1.293 -0.919", "Ga 0.000 2.587 -0.919", "Sb -2.177 -1.256 1.773", "Sb 0.000 2.515 1.773", "Sb 2.179 -1.257 1.773", "Sb 0.001 -2.513 -1.786", "Sb -2.176 1.258 -1.786", "Sb 2.177 1.257 -1.786"]}, "run_times": ["r²SCAN relaxation of the perfect crystal, in the DFT code (2 atoms): 9 s on 8 vCPUs (AMD EPYC).", "r²SCAN relaxation of a fault, with single points of it and of the perfect crystal, in the DFT code, 2 runs (20 to 40 atoms): 244 to 371 s each on 16 vCPUs (AMD EPYC, Intel Xeon).", "a search of a guest's sites and forms on the learned potential PET-MAD (240 atoms): 159 s on 16 vCPUs (AMD EPYC).", "r²SCAN runs of the wide cell without a guest, in the DFT code, 2 runs (240 atoms): 122 to 748 s each on 16 vCPUs (Intel Xeon).", "r²SCAN relaxation and single point of a guest at one site, in the DFT code, 18 runs (241 atoms): 623 to 2,806 s each on 16 vCPUs (AMD EPYC, Intel Xeon).", "HSE06 single points on r²SCAN's structures, in the DFT code (241 atoms): 83 s on one H100.", "PBEsol search for the perfect crystal's volume, in the DFT code (2 atoms): 5 s on 8 vCPUs (AMD EPYC).", "PBEsol single points on r²SCAN's structures, in the DFT code, 2 runs (241 atoms): 405 to 503 s each on 16 vCPUs (AMD EPYC, Intel Xeon)."]}